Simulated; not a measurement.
{"material": "P-3m1 GeSb₄Te₇(0001) on Amm2 SrNb₆O₁₆(010)", "family": "junctions of semiconductors and insulators", "design": {"substrate": "SrNb6O16", "film": "GeSb4Te7", "fit": 1}, "method": "Our DFT code. r²SCAN+rVV10 with PAW at 480 eV and a dipole correction, on two stoichiometric slabs that meet at one interface, in vacuum. A metal's slab is about 12 Å thick, and another's about 18 to 22 Å, or less in the densest crystals. The learned potential PET-MAD, with D3, thins the strained film, relaxes each slab's far face, and searches the placings of a few stored endings. It moves a magnetic metal, and some other magnets, only as a whole, and those thin as a usual metal does. For up to three pairs of endings, DFT then relaxes up to 6 Å on each side of the interface, with the rest of the film rigid, and the same atoms of each slab alone. The values are those of the pair with the highest work of separation less the cost of its two cuts, which is the potential's less what the bare slabs gain in DFT. Band edges are the unstrained bulk crystals' in HSE06, plus spin–orbit shifts from r²SCAN in VASP where an element is as heavy as Cu (in a magnet, only with Se, Br, Te or I). They are lined up by the atoms' potentials in each slab's middle, and followed to the interface along any field there. Where a metal's carriers enter r²SCAN's own bands, they are read just behind the relaxed atoms. The crystals were relaxed once beforehand in VASP's r²SCAN+rVV10, and PET-MAD ranked their faces.", "check_against_measurements": {"summary": "The valence offsets were compared with published measurements on 103 pairs, whatever face was measured, and the conduction offsets on 40, many of them derived from measured gaps. They were 0.91 and 0.93 eV off (root mean square). Half of the valence offsets were within 0.38 eV, but 19 missed by over 1 eV, and the worst by 3.9 eV. Sorted afterwards, those with a face that is said to be made neutral by a partly filled plane, or with a warning of a field, did no better than predicting no change, and those with a gap of over 6 eV were about 1.2 eV off. The work and the dipole are unchecked. About a fifth of the library was added after this comparison: most of its magnets, ordered alloys and semimetals, every crystal of over 24 atoms, and those with Pr, Nd or a noble gas.", "properties": {"valence offset": {"bar": "missed, with a mean error in a change of 0.92 eV, against a bar of 0.35 and 1.76 for predicting no change", "least_change_taken_as_resolved": "0.95 eV"}, "conduction offset": {"bar": "missed, with a mean error in a change of 0.70 eV, against a bar of 0.35 and 1.42 for predicting no change", "least_change_taken_as_resolved": "0.95 eV"}}}, "no_result": "The electrons did not reach self-consistency.", "run_times": ["r²SCAN+rVV10 potentials and edges of a bulk crystal in our DFT code, 2 runs (12 to 23 atoms): 10 to 17 s each on 16 vCPUs (AMD EPYC).", "HSE06 band edges of a bulk crystal in our DFT code (23 atoms): 8 s on 60 vCPUs (AMD EPYC).", "HSE06 band edges of a bulk crystal in our DFT code (12 atoms): 36 s on 16 vCPUs (AMD EPYC).", "structure search with the learned potential PET-MAD and D3 (268 atoms): 889 s on 16 vCPUs (AMD EPYC)."]}